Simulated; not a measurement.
{"formula": "BaZr3O4F6", "space_group": "Fm-3m", "property": "phonon spectrum", "method": {"name": "harmonic phonons by finite displacements in r²SCAN", "program": "The DFT code for the forces and phonopy 4.13 for the interpolation, with our own scripts for the force constants and sums", "known_error": "In our tests of r²SCAN on insulators without moments, the highest optical frequency at Γ, without any longitudinal shift, was typically 1.3% from the measured one (91 crystals) and the entropy at 298 K 1.2% (62), with nine in ten within about 6 and 4%, but one soft polar mode was 30% too low."}, "notes": ["The force constants are from frozen waves at 3 distinct wavevectors, on a superlattice that is at least 15 Å across.", "The LO–TO splitting is from Born charges and ε∞ found by perturbation theory with r²SCAN.", "The sums over the modes are given whether or not the crystal survives to each temperature, and leave out anharmonicity and thermal expansion.", "An instability between the calculated wavevectors could be missed, as could a weak one to a uniform strain.", "The Debye temperature is that of a Debye spectrum with the same mean frequency, and can lie far from the usual one, which rests on the sound waves.", "The dispersion's lines are in the reciprocal axes of the conventional cell, and run from Γ up to the wave that doubles the primitive cell. A point with * is interpolated, which is least sure for the lowest branches, and can make a real mode imaginary. At ζ = 0 the longitudinal modes have their shift for that direction.", "The remaining notes are on the crystal's structure and ground state.", "The gap in r²SCAN is typically 20 to 30% too narrow, by our tests."], "values": {"has_imaginary_modes": false, "highest_frequency_cm-1": 691, "optical_frequencies_at_gamma_cm-1": [88, 88, 88, 114, 114, 114, 128, 128, 128, 148, 148, 148, 169, 169, 190, 190, 195, 195, 195, 202, 202, 202, 215, 215, 215, 227, 227, 227, 228, 228, 258, 258, 258, 276, 292, 292, 292, 309, 318, 318, 318, 319, 334, 334, 334, 342, 342, 342, 353, 353, 353, 362, 362, 362, 370, 388, 388, 390, 390, 401, 401, 401, 433, 441, 441, 441, 494, 494, 494, 546, 546, 546, 573, 573, 573, 585, 621, 621, 621, 675, 675], "frequencies_at_zone_boundary_cm-1": {"L": [65, 65, 84, 84, 105, 110, 116, 116, 129, 129, 136, 152, 163, 163, 170, 187, 187, 190, 190, 192, 195, 203, 203, 205, 206, 206, 211, 211, 213, 213, 235, 243, 250, 250, 255, 255, 273, 282, 282, 295, 302, 318, 319, 319, 322, 325, 325, 329, 329, 339, 355, 355, 355, 359, 361, 361, 362, 372, 372, 372, 394, 394, 396, 405, 405, 429, 429, 468, 493, 493, 518, 541, 544, 544, 554, 573, 574, 574, 590, 629, 629, 660, 678, 678], "X": [82, 82, 86, 86, 105, 110, 113, 128, 128, 149, 149, 149, 167, 167, 170, 173, 188, 188, 189, 189, 195, 199, 203, 205, 207, 214, 214, 214, 224, 236, 236, 248, 250, 252, 252, 253, 266, 273, 286, 286, 289, 319, 319, 324, 324, 331, 331, 337, 339, 339, 340, 340, 344, 344, 348, 349, 370, 370, 370, 375, 379, 397, 397, 408, 409, 425, 425, 492, 492, 493, 494, 544, 544, 551, 552, 574, 574, 574, 592, 633, 633, 658, 673, 691]}, "dispersion_cm-1": {"(ζ, 0, 0)": {"ζ = 0": [0, 0, 0, 88, 88, 88, 114, 114, 119, 128, 128, 128, 148, 148, 148, 169, 169, 190, 190, 195, 195, 195, 202, 202, 215, 215, 215, 227, 227, 227, 228, 228, 248, 258, 258, 258, 276, 292, 292, 294, 309, 318, 318, 318, 319, 334, 334, 336, 342, 342, 342, 353, 353, 353, 362, 362, 370, 388, 388, 390, 390, 401, 401, 401, 433, 441, 441, 441, 480, 494, 494, 546, 546, 546, 568, 573, 573, 573, 585, 621, 621, 659, 675, 675], "ζ = 1/2*": [52, 52, 88, 88, 90, 97, 119, 119, 120, 130, 141, 141, 148, 157, 157, 169, 191, 191, 193, 194, 199, 202, 202, 204, 204, 211, 211, 220, 222, 222, 224, 243, 244, 253, 256, 256, 274, 289, 291, 291, 302, 319, 319, 319, 320, 330, 330, 332, 332, 341, 341, 351, 356, 356, 361, 361, 361, 381, 382, 382, 383, 400, 400, 401, 405, 433, 433, 479, 486, 493, 493, 545, 545, 549, 560, 573, 573, 573, 589, 627, 627, 658, 674, 684], "ζ = 1": [82, 82, 86, 86, 105, 110, 113, 128, 128, 149, 149, 149, 167, 167, 170, 173, 188, 188, 189, 189, 195, 199, 203, 205, 207, 214, 214, 214, 224, 236, 236, 248, 250, 252, 252, 253, 266, 273, 286, 286, 289, 319, 319, 324, 324, 331, 331, 337, 339, 339, 340, 340, 344, 344, 348, 349, 370, 370, 370, 375, 379, 397, 397, 408, 409, 425, 425, 492, 492, 493, 494, 544, 544, 551, 552, 574, 574, 574, 592, 633, 633, 658, 673, 691]}, "(ζ, ζ, 0)": {"ζ = 0": [0, 0, 0, 88, 88, 88, 114, 114, 119, 128, 128, 128, 148, 148, 148, 169, 169, 190, 190, 195, 195, 195, 202, 202, 215, 215, 215, 227, 227, 227, 228, 228, 248, 258, 258, 258, 276, 292, 292, 294, 309, 318, 318, 318, 319, 334, 334, 336, 342, 342, 342, 353, 353, 353, 362, 362, 370, 388, 388, 390, 390, 401, 401, 401, 433, 441, 441, 441, 480, 494, 494, 546, 546, 546, 568, 573, 573, 573, 585, 621, 621, 659, 675, 675], "ζ = 1/2*": [63, 71, 86, 90, 99, 105, 120, 123, 131, 135, 143, 147, 150, 159, 161, 180, 180, 190, 193, 199, 200, 203, 203, 205, 208, 209, 210, 212, 217, 222, 235, 239, 239, 243, 260, 272, 273, 278, 286, 294, 300, 318, 318, 320, 322, 325, 328, 329, 335, 340, 341, 353, 353, 357, 357, 360, 361, 371, 374, 377, 392, 395, 399, 403, 404, 429, 440, 456, 491, 494, 520, 541, 544, 549, 553, 573, 574, 574, 590, 629, 635, 652, 678, 682], "ζ = 1": [82, 82, 86, 86, 105, 110, 113, 128, 128, 149, 149, 149, 167, 167, 170, 173, 188, 188, 189, 189, 195, 199, 203, 205, 207, 214, 214, 214, 224, 236, 236, 248, 250, 252, 252, 253, 266, 273, 286, 286, 289, 319, 319, 324, 324, 331, 331, 337, 339, 339, 340, 340, 344, 344, 348, 349, 370, 370, 370, 375, 379, 397, 397, 408, 409, 425, 425, 492, 492, 493, 494, 544, 544, 551, 552, 574, 574, 574, 592, 633, 633, 658, 673, 691]}, "(ζ, ζ, ζ)": {"ζ = 0": [0, 0, 0, 88, 88, 88, 114, 114, 119, 128, 128, 128, 148, 148, 148, 169, 169, 190, 190, 195, 195, 195, 202, 202, 215, 215, 215, 227, 227, 227, 228, 228, 248, 258, 258, 258, 276, 292, 292, 294, 309, 318, 318, 318, 319, 334, 334, 336, 342, 342, 342, 353, 353, 353, 362, 362, 370, 388, 388, 390, 390, 401, 401, 401, 433, 441, 441, 441, 480, 494, 494, 546, 546, 546, 568, 573, 573, 573, 585, 621, 621, 659, 675, 675], "ζ = 1/4*": [42, 42, 82, 87, 87, 98, 116, 116, 130, 131, 131, 131, 150, 155, 155, 178, 178, 194, 194, 195, 196, 196, 206, 206, 208, 208, 211, 217, 220, 220, 235, 235, 244, 250, 259, 259, 274, 289, 289, 294, 306, 318, 319, 320, 320, 330, 330, 334, 334, 336, 349, 356, 356, 357, 357, 357, 363, 383, 383, 391, 391, 395, 399, 404, 404, 435, 435, 466, 494, 494, 494, 545, 545, 547, 560, 573, 573, 573, 588, 625, 625, 660, 677, 677], "ζ = 1/2": [65, 65, 84, 84, 105, 110, 116, 116, 129, 129, 136, 152, 163, 163, 170, 187, 187, 190, 190, 192, 195, 203, 203, 205, 206, 206, 211, 211, 213, 213, 235, 243, 250, 250, 255, 255, 273, 282, 282, 295, 302, 318, 319, 319, 322, 325, 325, 329, 329, 339, 355, 355, 355, 359, 361, 361, 362, 372, 372, 372, 394, 394, 396, 405, 405, 429, 429, 468, 493, 493, 518, 541, 544, 544, 554, 573, 574, 574, 590, 629, 629, 660, 678, 678]}}, "density_of_states": {"bin_width_cm-1": 40, "percent_of_modes": [0, 2, 6, 8, 9, 13, 7, 7, 15, 8, 5, 1, 3, 5, 5, 2, 3, 1]}, "mean_frequency_cm-1": 320, "mean_frequency_by_element_cm-1": {"Ba": 110, "Zr": 238, "O": 483, "F": 287}, "debye_temperature_of_the_mean_frequency_K": 614, "widest_gap_cm-1": 29, "branch_groups": [{"branches": 41, "range_cm-1": [0, 309], "kinetic_energy_percent": {"F": 44, "Zr": 37, "Ba": 14}}, {"branches": 37, "range_cm-1": [317, 574], "kinetic_energy_percent": {"F": 47, "O": 45}}, {"branches": 1, "range_cm-1": [585, 592], "kinetic_energy_percent": {"O": 83, "F": 13}}, {"branches": 3, "range_cm-1": [621, 660], "kinetic_energy_percent": {"O": 80, "F": 12}}, {"branches": 2, "range_cm-1": [673, 691], "kinetic_energy_percent": {"O": 91}}], "zero_point_energy_meV_per_atom": 59.5, "vibrational_free_energy_meV_per_atom": {"50 K": 59, "100 K": 58, "200 K": 49, "298 K": 32, "600 K": -58, "1000 K": -234}, "vibrational_entropy_J_per_K_mol_atoms": {"50 K": 1.0, "100 K": 4.5, "200 K": 13.0, "298 K": 20.3, "600 K": 35.8, "1000 K": 48.0}, "isochoric_heat_capacity_J_per_K_mol_atoms": {"50 K": 2.5, "100 K": 8.2, "200 K": 16.4, "298 K": 20.1, "600 K": 23.5, "1000 K": 24.4}, "isochoric_specific_heat_at_298_K_J_per_g_K": 0.478, "mean_on_site_force_constant_N_per_m": {"Ba": 120, "Zr": 367, "O": 237, "F": 104}, "rms_displacement_along_one_axis_at_298_K_Å": {"Ba": 0.079, "Zr": 0.056, "O": 0.069, "F": 0.091}, "rms_displacement_along_one_axis_at_0_K_Å": {"Ba": 0.036, "Zr": 0.031, "O": 0.05, "F": 0.06}}, "structure": {"cell": {"a": 11.033}, "sites": [["Ba", "8c", 0.25, 0.25, 0.25], ["Zr", "24e", 0.2791, 0, 0], ["O", "32f", 0.3864, 0.3864, 0.3864], ["F", "48h", 0, 0.1645, 0.1645]], "relaxed_in": "r²SCAN", "starting_structure": "a guess, made by putting other elements into another crystal's structure, and relaxing or resizing it with learned potentials"}, "ground_state": {"method": "r²SCAN", "program": "dft", "energy_above_hull_meV_per_atom": 0, "magnetic_order": "none"}, "notes_on_the_results": {"notes": ["The optical frequencies at Γ are without the shift of the longitudinal modes, which takes none above the highest.", "The zone's boundary is listed only where a wave doubles the cell. The softest mode there has 50% of its kinetic energy on Ba, 31% on Zr and 11% on F, and moves the atoms mostly across the wavevector. Ba moves furthest."]}, "run_times": {"this_property": ["r²SCAN single point (28 atoms, 32 k-points): 9 s on 4 vCPUs (AMD EPYC).", "r²SCAN single point, 26 runs: from 10 s (28 atoms, 32 k-points) to 23 s (56 atoms, 16 k-points) on 16 vCPUs (AMD EPYC), summing to 7.4 min.", "r²SCAN DFPT permittivity and Born charges with their ground state (28 atoms, 3×3×3 k-mesh, further k-points of its own for the field's response): 13 s on 16 vCPUs (AMD EPYC).", "phonopy, phonon spectrum and thermal properties from given force constants (28 atoms): 6 s on 4 vCPUs (AMD EPYC).", "phonopy, phonon density of states from given force constants (28 atoms): 4 s on 4 vCPUs (AMD EPYC).", "phonopy, phonon dispersion from given force constants (28 atoms): 2 s on 4 vCPUs (AMD EPYC).", "Together these used 2.0 vCPU-hours."]}}